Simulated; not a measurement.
{"reaction": "BCl3 + Al(CH3)3 → BCl2CH3 + Al(CH3)2Cl", "what": "Exchange of ligands in the gas: Cl on B changes places with CH3 on the Al of Al(CH3)3.", "about": "One reaction of two uncharged molecules in the gas. The first is a precursor for atomic layer or chemical vapour deposition, a fragment of one or the product of its earlier exchanges, and the other a co-reactant, etchant, by-product or radical that it may meet. Such reactions run where doses overlap, and are only analogues of those on a surface. The reaction was listed by rule, so the same pair may react faster in another way, and its molecules may never have been made. Each is taken as a monomer, though some, such as BH3 and many of Al's, dimerise. Formulas show which atoms are joined, and no multiple bonds.", "method": {"program": "PySCF 2.15.1, in Gaussian basis sets with density fitting. Elements beyond Kr have scalar-relativistic core potentials, and lighter ones no relativity.", "search": "The learned potential OrbMol-v2 searched each molecule's shapes, conformers and spins. It sought the path from random guesses with the bonds half made, and by drawing the free molecules together, and followed each saddle down on both sides. Isomers of one complex are taken to interconvert freely.", "structures": "The lowest few forms of each molecule and the lowest path's saddles were relaxed in ωB97X-D3(BJ), in def2-TZVP with def2-SVP on C and H. So were that path's intermediates, and the reactants' complex and the deepest one where the potential binds them by over 34 kJ/mol, in one whole spin. That functional also gave the harmonic vibrations (by finite differences), the dipoles, the Mayer bond orders and the Hirshfeld charges, whose free atoms are spherical, spin-restricted Hartree–Fock ones.", "energies": "Single points on those structures in def2-TZVPD, with no counterpoise correction. ωB97M-V is the main method, and each molecule has the spin that is lowest in it. Open shells are unrestricted, and so is a singlet saddle, pair's complex or molecule with a partly filled d shell, where ωB97X-D3(BJ) finds that lower. Those states were tested for stability only in that functional, from which the others start. The d⁰ molecules of Cr, Ru and Os were tested too, unless a doubt says otherwise, but are taken as open shells only where all four functionals prefer that by 8 kJ/mol or more, since exact exchange favours it. Other singlet molecules are restricted and untested. r²SCAN has no exact exchange, and usually puts barriers too low. Spin–orbit coupling is left out, but for the levels of free O, OH and halogen atoms, which are from separate first-order PBE0 runs in our DFT code.", "CCSD(T)": "On restricted Hartree–Fock orbitals with a frozen core, in def2-TZVPP, plus MP2's change on going to def2-QZVPP. It isn't extrapolated to a complete basis. Transition metals' outer s and p shells, and the d shells of Ga to Br and In to I, are correlated in these valence bases with no counterpoise correction, which overbinds their saddles and complexes (by up to 26 kJ/mol, or 39%, in a few tests in MP2).", "thermal_terms": "Ideal gases at 1 bar, of rigid rotors with unscaled harmonic vibrations, each in one conformer. The entropy of modes under about 100 cm⁻¹ is damped by Grimme's formula. All the methods share these terms.", "rates": "Transition-state theory from the free reactants over each saddle, with Eckart's tunnelling. That is in series with their meeting, as hard spheres 5 Å across, and with the products' parting, by detailed balance with such a meeting (or for a single product, with its falling apart at kT/h). They're forward rates, in the limit of high pressure, with any complex in a steady state. An error of 10 kJ/mol changes one eightfold at 300 °C. The shared entropies' error can be tenfold too, and isn't in the spread."}, "known_errors": ["Against measurements on small molecules, ωB97M-V missed three of our five marks. Its reaction enthalpies are off by 7 kJ/mol on average (8%) in 27 cases with no transition metal, which passed, and by 20 (24%) in 14 with one, which missed. Its 16 rates of abstraction are off threefold on average, which passed. Its 12 other rates are off twentyfold, and their changes between like cases by 106%, which missed. The worst are its only two of transition metals: Ti(NMe2)4 with NH3 is ten million times too slow, for no known reason, and Fe(CO)4 with H2, which changes spin, 20,000 times too fast. Its 20 activation energies are off by 7 kJ/mol (42%), which missed. In that order CCSD(T), which lacks that Ti case, is off by 6%, 16%, elevenfold, eightfold and 21%. Four more cases have no calculated rate. Nearly all the rates are of silanes and germanes, and none is of Mo, W, Ru, Rh or Ir, nor of an exchange between centres, a silylation, an addition to an oxo or a transfer of O.", "In 47 random cases with a rate, most of them small, a separate search from other random starts gave one over ten times higher in 1 (2%), by 300,000 times, and over ten times lower in 2.", "DFT refines only the potential's lowest saddle for a stage, unless that fails. "], "molecules": {"BCl3": {"spin": "singlet", "reacting_bonds": ["B–Cl 1.74 Å, order 1.33"], "charges_e": ["B +0.16"], "dipole_D": 0.0, "symmetry_number": 6}, "Al(CH3)3": {"spin": "singlet", "reacting_bonds": ["Al–C 1.96 Å, order 1.05"], "dipole_D": 0.01, "symmetry_number": 6}, "BCl2CH3": {"spin": "singlet", "reacting_bonds": ["B–C 1.56 Å, order 1.21"], "charges_e": ["B +0.18"], "dipole_D": 1.52, "symmetry_number": 2}, "Al(CH3)2Cl": {"spin": "singlet", "reacting_bonds": ["Al–Cl 2.11 Å, order 1.14"], "charges_e": ["Al +0.58"], "dipole_D": 2.18, "symmetry_number": 2}}, "reaction_enthalpy_at_298_K_kJ_mol": {"ωB97M-V": -114.2, "PW6B95-D3(BJ)": -113.2, "PBE0-D3(BJ)": -113.0, "r²SCAN-D4": -114.0, "CCSD(T)": -114.7, "range": "1.7 kJ/mol, 1% of their mean size", "signs": "agree"}, "of_which_zero_point_kJ_mol": 5.3, "reaction_entropy_at_298_K_J_mol_K": 15.1, "ωB97M-V_reaction_free_energy_at_1_bar_kJ_mol": {"100 °C": -119.8, "200 °C": -121.1, "300 °C": -122.4, "400 °C": -123.6}, "paths": [{"whole_spin": "singlet", "tries": 128, "path": "The lowest found. A lower one may exist.", "stages": [{"imaginary_mode_cm-1": "279i", "enthalpy_over_the_free_reactants_at_298_K_kJ_mol": {"ωB97M-V": -0.2, "PW6B95-D3(BJ)": -1.8, "PBE0-D3(BJ)": -4.5, "r²SCAN-D4": -4.2, "CCSD(T)": 5.0, "range": "9.5 kJ/mol, of values near zero", "signs": "differ"}, "of_which_zero_point_kJ_mol": 5.7, "entropy_at_298_K_J_mol_K": -171.8, "parting": ["B–Cl 1.81 Å, order 1.05", "Al–C 2.00 Å, order 0.88"], "forming": ["B–C 2.50 Å, order 0.22", "Al–Cl 2.49 Å, order 0.34"], "charge_on_the_first_reactants_atoms_e": 0.11, "structure_Å": "Cl 0.00 0.00 0.00; B 0.21 -1.16 -1.28; Cl -0.75 -2.62 -1.34; Cl 1.84 -1.24 -2.05; Al 0.50 -0.46 -4.00; C 1.66 0.97 -4.64; H 1.17 1.53 -5.46; H 1.91 1.70 -3.85; H 2.62 0.58 -5.05; C 0.21 -2.12 -4.97; H -0.30 -2.89 -4.37; H 1.16 -2.56 -5.33; H -0.41 -1.94 -5.87; C -1.03 0.25 -2.93; H -1.78 -0.27 -2.33; H -0.81 1.23 -2.47; H -1.56 0.47 -3.89"}], "lowest_complexes_found": [{"what": "the products' complex", "enthalpy_over_the_free_reactants_at_298_K_kJ_mol": {"ωB97M-V": -155.5, "PW6B95-D3(BJ)": -155.0, "PBE0-D3(BJ)": -160.3, "r²SCAN-D4": -156.2, "range": "5.3 kJ/mol, 3% of their mean size", "signs": "agree"}, "entropy_at_298_K_J_mol_K": -170.6, "parting": ["B–Cl 1.99 Å, order 0.75", "Al–C 3.91 Å, order 0.00"], "forming": ["B–C 1.57 Å, order 1.27", "Al–Cl 2.30 Å, order 0.62"], "other_bonds_between_the_two": ["Cl–Al 2.30 Å, order 0.62"], "charge_on_the_first_reactants_atoms_e": -0.04}]}], "rates": {"°C": [100, 200, 300, 400], "log10_rate_constant_cm3_per_molecule_and_s": {"ωB97M-V": [-15.3, -15.1, -14.9, -14.8], "PW6B95-D3(BJ)": [-15.1, -15.0, -14.8, -14.7], "PBE0-D3(BJ)": [-14.7, -14.6, -14.5, -14.4], "r²SCAN-D4": [-14.8, -14.7, -14.6, -14.5], "CCSD(T)": [-16.0, -15.7, -15.4, -15.2], "range": [1.3, 1.1, 0.9, 0.8]}, "ωB97M-V_log10_chance_per_collision": [-5.8, -5.7, -5.5, -5.4], "ωB97M-V_limited_at_300_°C_by": "a saddle", "ωB97M-V_tunnelling_factor_at_the_highest_saddle": [1.0, 1.0, 1.0, 1.0]}, "doubts": ["Some of these results are doubtful; see the notes after them."], "notes_on_the_results": {"doubts": ["Its highest saddle lies below the free reactants in electronic energy, where transition-state theory overstates the rate. No barrier was sought on the way into the complex before it."]}, "run_times": ["search over shapes, conformers and spins, with the learned potential OrbMol-v2, 4 runs (4 to 13 atoms): 11 to 28 s each on 4 vCPUs (AMD EPYC).", "ωB97X-D3(BJ) relaxations and vibrations, and single points in four functionals, in PySCF, 4 runs (4 to 13 atoms): 66 to 320 s each on 4 vCPUs (AMD EPYC).", "search for a reaction's path, with the learned potential OrbMol-v2, 2 runs (17 atoms): 632 to 640 s each on 16 vCPUs (AMD EPYC).", "ωB97X-D3(BJ) saddle search and vibrations, and single points in four functionals, in PySCF (17 atoms): 934 s on 8 vCPUs (AMD EPYC).", "ωB97X-D3(BJ) relaxation of a complex, its vibrations, and single points in four functionals, in PySCF (17 atoms): 1,001 s on 8 vCPUs (AMD EPYC).", "CCSD(T) in a triple-zeta basis, and MP2 in that and a quadruple-zeta one, in PySCF (17 atoms): 1,922 s on 32 vCPUs (AMD EPYC).", "CCSD(T) in a triple-zeta basis, and MP2 in that and a quadruple-zeta one, in PySCF (4 atoms): 63 s on 4 vCPUs (AMD EPYC).", "CCSD(T) in a triple-zeta basis, and MP2 in that and a quadruple-zeta one, in PySCF, 3 runs (7 to 13 atoms): 103 to 398 s each on 8 vCPUs (AMD EPYC)."]}